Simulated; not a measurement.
{"formula": "ZrTa2Ir9", "space_group": "P4/mmm", "property": "orbital make-up of the electronic states", "method": {"name": "r²SCAN, with Löwdin's projections of the states", "program": "our DFT code", "known_error": "In our tests on 61 crystals, our DFT code and VASP agreed within 0.05 eV on a centre and 1 point on a share nine times in ten, but another choice of orbitals often changes a share by 10 to 60% of itself, and typically moves a centre by 0.1 eV, or by 0.3 for an early metal's d and 0.7 for a metal's p."}, "notes": ["Our DFT code projects the states on free atoms' orbitals, made orthogonal by Löwdin's method, and our own script averages over energy, so counts and shares are approximate.", "A shell's centre is the mean energy of the middle 80% of its filled states, over all its element's atoms, and its marks are the means around their 10% and 90% points. Its count includes its share of the bonds, so a formally empty shell has one too.", "Energies are from the Fermi level, and states are counted down to −12 eV, or −17 for Zr 4d and Ta 5d. A shell may have gaps between its marks, so its centre is a mean and needn't be a level. Weight in a distant band can pull a mark far out, and the centre too.", "Densities of states are of both spins, and are converged to about 5%, except beside narrow peaks and in dips. Those at the Fermi level are averaged over about 0.1 eV, so beside a steep edge they take in its tail.", "The rest of the states lies in shells that aren't named, such as most elements' outer s, or in no orbital, as between the atoms. Most metals' empty p shells aren't projected on, so their neighbours' counts and shares take in part of that weight.", "These states are calculated without spin–orbit coupling, which would split Ir 5d and Ta 5d."], "values": {"filled_shells": {"Zr 4d": {"electrons_per_atom": 3.1, "centre_eV": -3.37, "lower_mark_eV": -6.1, "upper_mark_eV": -0.9}, "Ta 5d": {"electrons_per_atom": 3.9, "centre_eV": -3.75, "lower_mark_eV": -6.5, "upper_mark_eV": -1.1}, "Ir 5d": {"electrons_per_atom": 7.9, "centre_eV": -3.39, "lower_mark_eV": -6.0, "upper_mark_eV": -1.0}}, "states_at_the_fermi_level_per_eV_per_atom": 0.4, "mean_states_per_eV_per_atom_in_ranges_from_the_fermi_level": {"−1.5 to 0 eV": 0.91, "−0.3 to 0 eV": 0.49, "0 to 0.3 eV": 0.33, "0 to 1.5 eV": 0.37}, "shares_at_the_fermi_level_percent": {"Ir 5d": 77, "Ta 5d": 6, "Zr 4d": 3, "the rest": 14}, "states_at_the_fermi_level_per_eV_per_atom_of_its_element": {"Zr 4d": 0.13, "Ta 5d": 0.15, "Ir 5d": 0.41}}, "structure": {"cell": {"a": 3.916, "c": 11.759}, "sites": [["Zr", "1a", 0, 0, 0], ["Ta", "2g", 0, 0, 0.3329], ["Ir", "1c", 0.5, 0.5, 0], ["Ir", "2e", 0, 0.5, 0.5], ["Ir", "2h", 0.5, 0.5, 0.3356], ["Ir", "4i", 0, 0.5, 0.1725]], "relaxed_in": "r²SCAN", "starting_structure": "a guess, made by putting other elements into another crystal's structure, and relaxing or resizing it with learned potentials"}, "ground_state": {"method": "r²SCAN", "program": "our DFT code", "energy_above_hull_meV_per_atom": 0, "magnetic_order": "none"}, "notes_on_the_results": {"notes": ["Within 1.5 eV of the Fermi level the density of states, per eV and atom and averaged over about 0.1 eV, is highest (1.34) at −1.40 eV. Within 1.5 eV of the Fermi level it is lowest (0.29) at +1.45 eV."]}, "run_times": {"this_property": ["Our DFT code, r²SCAN single point with density of states (12 atoms, 243 k-points, 1,734-point k-mesh for the density of states): 19 s on 16 vCPUs (AMD EPYC)."]}}